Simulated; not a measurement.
{"formula": "Sc8CoGa3", "space_group": "P6_3mc", "property": "plasma frequency and Fermi velocity", "method": {"name": "r²SCAN", "program": "The DFT code and BoltzTraP2 26.3.1", "known_error": "In our tests on 28 metals, its plasma frequencies missed the measured ones by 13% in the median and were mostly too high, most of all in the magnets Fe and FeSn, at 1.7 and 2.6 times the measured."}, "notes": ["BoltzTraP2 interpolated the bands from 264 irreducible k-points. The sums over the Fermi surface are at 300 K, without spin–orbit coupling. The plasma frequency is Drude's, unscreened. All electrons are taken to have one mean free path λ, which isn't calculated. Correlations that make electrons heavier are left out."], "caution": "Some of these results are doubtful; see the notes after them.", "structure": {"cell": {"a": 9.343, "c": 6.354}, "sites": [["Sc", "2a", 0, 0, 0], ["Sc", "2b", "1/3", "2/3", 0.1066], ["Sc", "6c", 0.1742, 0.8258, 0.7757], ["Sc", "6c", 0.4674, 0.5326, 0.4841], ["Co", "2b", "1/3", "2/3", 0.7155], ["Ga", "6c", 0.1638, 0.8362, 0.2382]], "relaxed_in": "r²SCAN", "starting_structure": "a guess, made by putting other elements into another crystal's structure, and relaxing or resizing it with learned potentials"}, "values": {"plasma_frequency_eV": 0.76, "rms_fermi_velocity_1e5_m_per_s": 2.03, "resistivity_times_mean_free_path_1e-16_ohm_m2": 198, "lowest_plasma_frequency_eV": 0.59, "highest_plasma_frequency_eV": 0.83, "resistivity_times_mean_free_path_along_best_axis_1e-16_ohm_m2": 177, "resistivity_times_mean_free_path_along_worst_axis_1e-16_ohm_m2": 256}, "ground_state": {"method": "r²SCAN", "program": "dft", "energy_above_hull_meV_per_atom": 0, "magnetic_order": "none"}, "notes_on_the_results": {"notes": ["The plasma frequency is 0.83 eV in the ab plane and 0.59 along c, with a root mean square of 0.76. On their own k-mesh, these sums have 0.11 states per eV and atom at the Fermi level.", "The resistivity times λ is 177 × 10⁻¹⁶ Ω m² in the ab plane and 256 along c, with a harmonic mean of 198.", "In this method it has few carriers, whose number rests on a slight overlap of the bands, so these figures are only rough.", "The remaining notes are on the crystal's structure and ground state.", "The ground state's bands, in r²SCAN, touch or overlap only slightly, and that functional can close a real gap."]}, "run_times": {"this_property": ["r²SCAN single point with band energies, 7 runs (24 atoms, 150 k-points): from 26 s (bands at 25 k-points) to 3.0 min (bands at 320 k-points) on 16 vCPUs (AMD EPYC), summing to 12 min.", "BoltzTraP2, band interpolation and Boltzmann transport, 4 runs (24 atoms): from 3 s (11 bands, 112 irreducible k-points) to 4 s (11 bands, 264 irreducible k-points) on 4 vCPUs (AMD EPYC), summing to 15 s.", "Together these used 3.3 vCPU-hours."]}}